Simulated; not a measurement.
{"material": "Cm InGa₃N₄(010) [wurtzite (11-20)] on I-42d ZnGeP₂(100)", "family": "junctions of semiconductors and insulators", "design": {"substrate": "ZnGeP2", "film": "InGa3N4", "fit": 1}, "method": "One abrupt interface between two stoichiometric slabs in vacuum, at 0 K, with the film strained to the substrate. Indices are on the axes of each space group's standard setting. Each crystal was relaxed beforehand in r²SCAN+rVV10 in VASP. The learned potential PET-MAD ranked its faces and endings, and with D3 chose the arrangement, and but for magnetic metals and some other magnets set the film's thinning and inner displacements and each slab's far face, which DFT holds as they are. r²SCAN+rVV10 in our DFT code (PAW, 480 eV, dipole correction) relaxed up to 6 Å on each side of the interface, and the same atoms of each slab alone, for up to three pairs of endings. The values are those of the pair with the highest work of separation less the cost of its two cuts, which is the potential's less what the bare slabs gain in DFT. Band edges are those of the unstrained bulk crystals in HSE06, plus any spin–orbit shift from r²SCAN in VASP, lined up by the atoms' potentials in each slab's middle, and followed to the interface along any field there.", "check_against_measurements": {"summary": "The valence offsets were compared with published measurements on 103 pairs, whatever face was measured, and the conduction offsets on 40, many of them derived from measured gaps. They were 0.91 and 0.93 eV off (root mean square). Half of the valence offsets were within 0.38 eV, but 19 missed by over 1 eV, and the worst by 3.9 eV. Sorted afterwards, those with a face that is said to be made neutral by a partly filled plane, or with a warning of a field, did no better than predicting no change, and those with a gap of over 6 eV were about 1.2 eV off. The work and the dipole are unchecked. About a fifth of the library was added after this comparison: most of its magnets, ordered alloys and semimetals, every crystal of over 24 atoms, and those with Pr, Nd or a noble gas.", "properties": {"valence offset": {"bar": "missed, with a mean error in a change of 0.92 eV, against a bar of 0.35 and 1.76 for predicting no change", "least_change_taken_as_resolved": "0.95 eV"}, "conduction offset": {"bar": "missed, with a mean error in a change of 0.70 eV, against a bar of 0.35 and 1.42 for predicting no change", "least_change_taken_as_resolved": "0.95 eV"}}}, "warnings": ["InGa₃N₄ is a small ordered cell, which stands for a crystal whose mixed atoms are usually disordered. Its gap and band edges may differ from a random one's by a few tenths of an eV.", "Nothing tests how far the two crystals would react in time, or whether this interface could be grown. Other faces, endings or oxygen contents can give very different values."], "caution": "Some of these results are doubtful; see the notes after them.", "substrate": {"formula": "ZnGeP2", "space_group": "I-42d", "lattice_lengths_A": [5.432, 5.432, 10.681], "face": "(100)", "cells_in_the_ending": 1, "outer_planes_before_relaxing": "ZnGe, P₄ at 1.4 Å, Zn₂Ge₂ at 2.7 Å (the cut goes through a plane of Zn₂Ge₂, and leaves it partly filled, with ZnGe)", "on_the_relaxed_bare_face": "each element's outermost atom lies at a depth of 0.0 Å for Ge, 1.3 Å for Zn and 1.5 Å for P", "hse06_gap_eV": 1.87, "r2scan_rvv10_gap_without_spin_orbit_coupling_eV": 1.39, "spin_orbit_coupling_included": true, "bare_ionisation_energy_eV": 4.92, "bare_electron_affinity_eV": 3.06}, "film": {"formula": "InGa3N4", "space_group": "Cm", "lattice_lengths_A": [12.058, 3.263, 5.677], "face": "(010)", "cells_in_the_ending": 1, "outer_planes_before_relaxing": "InGa₃N₄, InGa₃N₄ at 1.6 Å", "on_the_relaxed_bare_face": "each element's outermost atom lies at a depth of 0.0 Å for N, 0.1 Å for In and 0.4 Å for Ga", "note": "The lattice lengths are the unstrained crystal's, and the bare levels the strained film's.", "hse06_gap_eV": 2.19, "r2scan_rvv10_gap_without_spin_orbit_coupling_eV": 1.36, "spin_orbit_coupling_included": true, "bare_ionisation_energy_eV": 6.13, "bare_electron_affinity_eV": 3.94}, "fit": "1 cell of InGa₃N₄(010) on 1 of ZnGeP₂(100), with [001] along [010], in 58.0 Å² and 184 atoms; the film is strained by +0.2% and −4.3% in the plane and +1.9% along its normal", "values": {"valence_offset_eV": -1.0, "conduction_offset_eV": -0.68, "work_of_separation_J_per_m2": 1.64, "shortest_distance_across_A": 1.91, "interface_dipole_eV": 0.21, "alignment": "staggered (type II), with the lower conduction edge in InGa₃N₄ and the higher valence edge in ZnGeP₂"}, "standard_errors": {}, "definitions": {"valence_offset_eV": "The film's valence edge less the substrate's.", "conduction_offset_eV": "The film's conduction edge less the substrate's.", "work_of_separation_J_per_m2": "The energy to part the interface into two relaxed slabs, with the film still strained.", "shortest_distance_across_A": "The shortest distance between an atom of the substrate and one of the film.", "interface_dipole_eV": "How far joining raises the film's levels against the substrate's, from where a common vacuum level puts them."}, "search": ["the learned potential PET-MAD, with D3's dispersion, relaxed 64 placings of 2 pairs of endings, and has a work of separation of 1.62 J/m² for this one", "ZnGeP₂ ends, before relaxing and in one cell of its face, in ZnGe, P₄ at 1.4 Å, Zn₂Ge₂ at 2.7 Å (the cut goes through a plane of Zn₂Ge₂, and leaves it partly filled, with ZnGe)", "InGa₃N₄ ends, before relaxing and in one cell of its face, in InGa₃N₄, InGa₃N₄ at 1.6 Å", "InGa₃N₄'s indices are on its ordered cell's axes, and its (010) is the (11-20) face of its parent wurtzite"], "other_endings": ["in the same DFT with ZnGeP₂ ending in P₂, Zn₂Ge₂ at 1.4 Å, P₄ at 2.7 Å (the cut goes through a plane of P₄, and leaves it partly filled, with P₂), which ranks 0.19 J/m² behind: valence offset −1.52 eV, conduction offset −1.20 eV, dipole −1.00 eV and work of separation 1.34 J/m², with a bare ionisation energy of 5.61 eV for ZnGeP₂ and N–P nearest across (its joined cell's furthest atom, of P, moved 1.32 Å; less sure, for a rearranged joined cell and the start of a reaction or of mixing)"], "bonding": "shortest distance across 1.91 Å (N–Ge, the film's atom first); contacts within 1.17 times their covalent radii and 0.7 Å of both atoms' shortest: N–Ge 3.4 per nm² at 1.91–2.02 Å, N–Zn 1.7 per nm² at 2.01 Å, Ga–P 5.2 per nm² at 2.31–2.60 Å, In–P 1.7 per nm² at 2.48 Å", "structure": {"cell_A": [[5.432, 0.0, 0.0], [0.0, 10.681, 0.0], [0.0, 0.0, 61.44]], "symbols": "Zn Ge P P P P Zn Zn Ge Ge P P P P Zn Zn Ge Ge P P P P Zn Zn Ge Ge P P P P Zn Zn Ge Ge P P P P Zn Zn Ge Ge P P P P Zn Zn Ge Ge P P P P Zn Zn Ge Ge P P P P Zn Zn Ge Ge P P P P Zn Ge In Ga Ga Ga N N N N In Ga Ga Ga N N N N In Ga Ga Ga N N N N In Ga Ga Ga N N N N In Ga Ga Ga N N N N In Ga Ga Ga N N N N In Ga Ga Ga N N N N In Ga Ga Ga N N N N In Ga Ga Ga N N N N In Ga Ga Ga N N N N In Ga Ga Ga N N N N In Ga Ga Ga N N N N In Ga Ga Ga N N N N In Ga Ga Ga N N N N", "substrate_atoms": 72, "positions_from_the_learned_potential_A": [[5.43, 2.69, 8.33], [4.99, 7.4, 6.96], [4.69, 8.71, 8.81], [1.63, 1.21, 8.51], [0.87, 7.12, 8.89], [3.85, 4.24, 8.68], [2.79, 8.0, 10.09], [0.17, 0.05, 9.99], [2.65, 2.67, 10.01], [5.33, 5.35, 10.15], [1.33, 4.01, 11.42], [4.03, 6.64, 11.56], [4.06, 1.31, 11.35], [1.41, 9.37, 11.47], [5.41, 2.64, 12.77], [2.66, 5.29, 12.84], [0.01, 8.02, 12.8], [2.75, 0.02, 12.79], [4.07, 9.35, 14.14], [1.38, 1.34, 14.16], [1.34, 6.68, 14.16], [4.07, 4.01, 14.18], [2.72, 8.01, 15.52], [0.0, 0.0, 15.52], [2.72, 2.67, 15.52], [0.0, 5.34, 15.52], [1.36, 4.01, 16.85], [4.1, 6.68, 16.88], [4.05, 1.34, 16.88], [1.36, 9.35, 16.9], [0.0, 2.67, 18.24], [2.72, 5.34, 18.24], [0.0, 8.01, 18.24], [2.72, 0.0, 18.24], [4.07, 9.35, 19.57], [1.38, 1.34, 19.59], [1.34, 6.68, 19.59], [4.07, 4.01, 19.62], [2.72, 8.01, 20.95], [0.0, 0.0, 20.95], [2.72, 2.67, 20.95], [0.0, 5.34, 20.95], [1.36, 4.01, 22.29], [4.1, 6.68, 22.31], [4.05, 1.34, 22.31], [1.36, 9.35, 22.33], [0.0, 2.67, 23.67], [2.72, 5.34, 23.67], [0.0, 8.01, 23.67], [2.72, 0.0, 23.67], [4.07, 9.35, 25.0], [1.38, 1.34, 25.03], [1.34, 6.68, 25.03], [4.07, 4.01, 25.05], [2.78, 7.97, 26.38], [5.39, 0.02, 26.37], [2.72, 2.68, 26.39], [0.01, 5.33, 26.4], [1.36, 4.01, 27.74], [4.12, 6.65, 27.79], [4.0, 1.31, 27.75], [1.37, 9.33, 27.64], [0.0, 2.62, 29.08], [2.69, 5.35, 29.17], [0.1, 8.06, 29.05], [2.52, 0.02, 29.08], [4.17, 9.51, 30.2], [1.55, 1.54, 30.53], [1.43, 6.82, 30.52], [4.03, 3.9, 30.45], [4.91, 0.78, 31.27], [5.42, 5.31, 31.48], [0.95, 3.24, 54.34], [4.82, 0.53, 54.01], [0.78, 8.59, 54.06], [4.78, 5.85, 53.97], [1.1, 1.21, 54.25], [4.62, 9.44, 54.48], [0.97, 6.75, 54.13], [4.48, 4.07, 54.32], [3.7, 8.67, 52.74], [1.9, 6.04, 52.59], [3.73, 3.36, 52.68], [1.92, 0.64, 52.62], [3.73, 6.56, 52.54], [1.97, 4.11, 52.71], [3.75, 1.35, 52.6], [1.74, 9.38, 52.6], [1.05, 3.32, 50.99], [4.62, 0.69, 50.92], [0.97, 8.68, 50.94], [4.62, 5.94, 50.91], [1.05, 1.2, 50.94], [4.65, 9.45, 51.01], [1.0, 6.69, 50.93], [4.48, 3.99, 50.97], [3.75, 8.65, 49.3], [1.88, 6.05, 49.3], [3.7, 3.34, 49.3], [1.89, 0.6, 49.3], [3.76, 6.53, 49.3], [1.97, 4.13, 49.3], [3.72, 1.35, 49.3], [1.76, 9.33, 49.3], [1.03, 3.31, 47.63], [4.6, 0.71, 47.63], [0.99, 8.68, 47.63], [4.6, 5.94, 47.63], [1.04, 1.19, 47.63], [4.68, 9.47, 47.63], [1.0, 6.69, 47.63], [4.48, 3.99, 47.63], [3.75, 8.65, 45.97], [1.88, 6.05, 45.97], [3.7, 3.34, 45.97], [1.89, 0.6, 45.97], [3.76, 6.53, 45.97], [1.97, 4.13, 45.97], [3.72, 1.35, 45.97], [1.76, 9.33, 45.97], [1.03, 3.31, 44.31], [4.6, 0.71, 44.31], [0.99, 8.68, 44.31], [4.6, 5.94, 44.31], [1.04, 1.19, 44.31], [4.68, 9.47, 44.31], [1.0, 6.69, 44.31], [4.48, 3.99, 44.31], [3.75, 8.65, 42.64], [1.88, 6.05, 42.64], [3.7, 3.34, 42.64], [1.89, 0.6, 42.64], [3.76, 6.53, 42.64], [1.97, 4.13, 42.64], [3.72, 1.35, 42.64], [1.76, 9.33, 42.64], [1.03, 3.31, 40.98], [4.6, 0.71, 40.98], [0.99, 8.68, 40.98], [4.6, 5.94, 40.98], [1.04, 1.19, 40.98], [4.68, 9.47, 40.98], [1.0, 6.69, 40.98], [4.48, 3.99, 40.98], [3.75, 8.65, 39.32], [1.88, 6.05, 39.32], [3.7, 3.34, 39.32], [1.89, 0.6, 39.32], [3.76, 6.53, 39.32], [1.97, 4.13, 39.32], [3.72, 1.35, 39.32], [1.76, 9.33, 39.32], [1.03, 3.31, 37.65], [4.6, 0.71, 37.65], [0.99, 8.68, 37.65], [4.6, 5.94, 37.65], [1.04, 1.19, 37.65], [4.68, 9.47, 37.65], [1.0, 6.69, 37.65], [4.48, 3.99, 37.65], [3.77, 8.68, 35.94], [1.93, 6.03, 36.05], [3.65, 3.33, 35.99], [1.91, 0.61, 36.02], [3.8, 6.54, 36.01], [1.89, 4.11, 35.92], [3.73, 1.35, 36.01], [1.79, 9.36, 36.04], [0.89, 3.33, 34.23], [4.64, 0.67, 34.39], [1.06, 8.73, 34.35], [4.74, 5.94, 34.43], [1.06, 1.23, 34.34], [4.72, 9.42, 34.23], [1.13, 6.73, 34.41], [4.3, 4.01, 34.27], [3.83, 8.6, 32.48], [2.21, 6.12, 32.9], [3.43, 3.28, 32.61], [2.02, 0.49, 32.79], [4.11, 6.43, 32.66], [1.5, 4.4, 32.49], [3.76, 1.37, 32.79], [1.89, 9.32, 32.78]], "relaxed_positions_A": [[5.43, 2.69, 8.33], [4.99, 7.4, 6.96], [4.69, 8.71, 8.81], [1.63, 1.21, 8.51], [0.87, 7.12, 8.89], [3.85, 4.24, 8.68], [2.79, 8.0, 10.09], [0.17, 0.05, 9.99], [2.65, 2.67, 10.01], [5.33, 5.35, 10.15], [1.33, 4.01, 11.42], [4.03, 6.64, 11.56], [4.06, 1.31, 11.35], [1.41, 9.37, 11.47], [5.41, 2.64, 12.77], [2.66, 5.29, 12.84], [0.01, 8.02, 12.8], [2.75, 0.02, 12.79], [4.07, 9.35, 14.14], [1.38, 1.34, 14.16], [1.34, 6.68, 14.16], [4.07, 4.01, 14.18], [2.72, 8.01, 15.52], [0.0, 0.0, 15.52], [2.72, 2.67, 15.52], [0.0, 5.34, 15.52], [1.36, 4.01, 16.85], [4.1, 6.68, 16.88], [4.05, 1.34, 16.88], [1.36, 9.35, 16.9], [0.0, 2.67, 18.24], [2.72, 5.34, 18.24], [0.0, 8.01, 18.24], [2.72, 0.0, 18.24], [4.07, 9.35, 19.57], [1.38, 1.34, 19.59], [1.34, 6.68, 19.59], [4.07, 4.01, 19.62], [2.72, 8.01, 20.95], [0.0, 0.0, 20.95], [2.72, 2.67, 20.95], [0.0, 5.34, 20.95], [1.36, 4.01, 22.29], [4.1, 6.68, 22.31], [4.05, 1.34, 22.31], [1.36, 9.35, 22.33], [0.0, 2.67, 23.67], [2.72, 5.34, 23.67], [0.0, 8.01, 23.67], [2.72, 0.0, 23.67], [4.07, 9.35, 25.0], [1.38, 1.34, 25.03], [1.34, 6.68, 25.03], [4.07, 4.01, 25.05], [2.77, 7.97, 26.37], [5.38, 0.04, 26.36], [2.71, 2.68, 26.4], [-0.01, 5.34, 26.39], [1.33, 4.0, 27.74], [4.1, 6.64, 27.8], [4.0, 1.32, 27.77], [1.36, 9.36, 27.61], [-0.04, 2.67, 29.15], [2.61, 5.37, 29.17], [0.08, 8.07, 28.99], [2.52, 0.03, 29.07], [4.14, 9.47, 30.18], [1.57, 1.54, 30.55], [1.35, 6.85, 30.51], [3.94, 3.93, 30.49], [4.99, 0.66, 31.25], [5.31, 5.41, 31.48], [1.01, 3.23, 54.35], [4.88, 0.52, 54.02], [0.84, 8.57, 54.07], [4.84, 5.84, 53.98], [1.15, 1.2, 54.27], [4.67, 9.43, 54.49], [1.03, 6.74, 54.14], [4.54, 4.06, 54.34], [3.75, 8.65, 52.75], [1.95, 6.02, 52.6], [3.79, 3.34, 52.69], [1.98, 0.63, 52.63], [3.79, 6.55, 52.55], [2.03, 4.1, 52.72], [3.81, 1.34, 52.61], [1.8, 9.36, 52.61], [1.1, 3.3, 51.0], [4.68, 0.68, 50.93], [1.03, 8.67, 50.95], [4.67, 5.93, 50.92], [1.11, 1.19, 50.95], [4.71, 9.43, 51.02], [1.06, 6.67, 50.94], [4.54, 3.98, 50.98], [3.8, 8.63, 49.31], [1.94, 6.03, 49.31], [3.76, 3.33, 49.31], [1.94, 0.58, 49.31], [3.81, 6.52, 49.31], [2.02, 4.11, 49.31], [3.77, 1.34, 49.31], [1.82, 9.32, 49.31], [1.09, 3.29, 47.65], [4.66, 0.69, 47.64], [1.04, 8.67, 47.64], [4.66, 5.92, 47.64], [1.1, 1.17, 47.64], [4.74, 9.45, 47.65], [1.06, 6.68, 47.64], [4.54, 3.98, 47.64], [3.8, 8.63, 45.98], [1.94, 6.03, 45.98], [3.76, 3.33, 45.98], [1.94, 0.58, 45.98], [3.81, 6.52, 45.98], [2.02, 4.11, 45.98], [3.77, 1.34, 45.98], [1.82, 9.32, 45.98], [1.09, 3.29, 44.32], [4.66, 0.69, 44.32], [1.04, 8.67, 44.32], [4.66, 5.92, 44.32], [1.1, 1.17, 44.32], [4.74, 9.45, 44.32], [1.06, 6.68, 44.32], [4.54, 3.98, 44.32], [3.8, 8.63, 42.66], [1.94, 6.03, 42.65], [3.76, 3.33, 42.65], [1.94, 0.58, 42.65], [3.81, 6.52, 42.65], [2.02, 4.11, 42.66], [3.77, 1.34, 42.65], [1.82, 9.32, 42.65], [1.09, 3.29, 40.99], [4.66, 0.69, 40.99], [1.04, 8.67, 40.99], [4.66, 5.92, 40.99], [1.1, 1.17, 40.99], [4.74, 9.45, 40.99], [1.06, 6.68, 40.99], [4.54, 3.98, 40.99], [3.8, 8.63, 39.33], [1.94, 6.03, 39.33], [3.76, 3.33, 39.33], [1.94, 0.58, 39.33], [3.81, 6.52, 39.33], [2.02, 4.11, 39.33], [3.77, 1.34, 39.33], [1.82, 9.32, 39.33], [1.09, 3.29, 37.67], [4.66, 0.69, 37.66], [1.04, 8.67, 37.66], [4.66, 5.92, 37.66], [1.1, 1.17, 37.66], [4.74, 9.45, 37.67], [1.06, 6.68, 37.66], [4.54, 3.98, 37.66], [3.82, 8.66, 35.96], [1.98, 6.02, 36.05], [3.71, 3.31, 36.01], [1.97, 0.61, 36.02], [3.85, 6.52, 36.02], [1.95, 4.09, 35.93], [3.8, 1.33, 36.03], [1.84, 9.36, 36.05], [1.03, 3.36, 34.17], [4.73, 0.64, 34.41], [1.1, 8.72, 34.36], [4.78, 5.93, 34.43], [1.14, 1.25, 34.36], [4.76, 9.41, 34.25], [1.16, 6.73, 34.43], [4.39, 3.98, 34.31], [3.85, 8.6, 32.49], [2.18, 6.13, 32.86], [3.76, 3.16, 32.66], [2.07, 0.5, 32.79], [4.07, 6.45, 32.71], [1.29, 4.53, 32.41], [3.87, 1.28, 32.8], [1.91, 9.33, 32.8]], "largest_force_eV_per_A": 0.017}, "notes_on_the_results": {"known_limit": "Our DFT code often warns that a k-mesh, which is shifted off Γ, lacks the crystal's symmetry. For 107 bulk crystals with that warning, the HSE06 gaps were within 0.1 eV of VASP's. Its effect on the slabs is untested. ", "warnings": ["ZnGeP₂'s bare levels, and so the dipole, are those of its partly filled plane, and may be far from a real surface's. So may the line-up, where the crystals hardly bond."]}, "run_times": ["structure search with the learned potential PET-MAD and D3 (184 atoms): 364 s on 16 vCPUs (Intel Xeon).", "r²SCAN+rVV10 potentials and edges of a bulk crystal in our DFT code, 2 runs (8 atoms): 5 to 13 s each on 16 vCPUs (AMD EPYC).", "HSE06 band edges of a bulk crystal in our DFT code, 2 runs (8 atoms): 9 to 21 s each on 16 vCPUs (AMD EPYC, Intel Xeon).", "r²SCAN+rVV10 relaxation of a slab in our DFT code, 5 runs (72 to 184 atoms): 84 to 822 s each on 16 vCPUs (Intel Xeon).", "r²SCAN+rVV10 single point of a slab in our DFT code, 5 runs (72 to 184 atoms): 39 to 231 s each on 16 vCPUs (AMD EPYC, Intel Xeon)."]}